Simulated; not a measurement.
{"formula": "ScPaS3", "space_group": "Cmcm", "property": "effective masses", "method": {"name": "r²SCAN without spin–orbit coupling or phonons, as the bare bands' conductivity masses, averaged over each edge's carriers at 300 K", "program": "The DFT code and BoltzTraP2 26.3.1"}, "notes": ["A carrier's mass is the harmonic mean over directions.", "The distance to the next band is the least at one k-point, among the states within 0.1 eV of the edge.", "The moments are held in their order, which a real crystal may have lost at 300 K. Another order, even of nearly the same energy, can halve or double a heavy mass.", "In reality an actinide's 5f bands are much changed by spin–orbit coupling and by correlation, which are left out, so the figures for any edge that is made of them are only a rough guide.", "Coordinates of k are in the reciprocal axes of the conventional cell.", "The remaining notes are on the crystal's structure and ground state.", "Few compounds of Pa have been made, so a missing competing phase is likelier than usual.", "A partly filled 5f shell has several states in r²SCAN, and a calculation can end in one that is up to 0.1 eV per atom above the lowest, with another gap and another ranking of the magnetic orders.", "r²SCAN puts the filled 5f levels of protactinium too high and the empty ones too low, so the real gap may be much wider than r²SCAN's.", "The ground state's two gaps alone don't show whether spin–orbit coupling has inverted the bands.", "r²SCAN can choose the wrong magnetic order, or give one to a crystal that really has none."], "caution": "Some of these results are doubtful; see the notes after them.", "values": {"electron_mass_mₑ": 4.0, "electron_masses_by_direction_mₑ": {"along c": 3.0, "along a": 3.6, "along b": 6.9}, "electron_density_of_states_mass_mₑ": 5.1, "effective_density_of_conduction_states_at_300_K_per_cm3": 2.9e+20, "conduction_bottom_at": "zone-boundary point k = (0, 1, 0.5)", "distance_to_the_next_conduction_band_of_its_spin_eV": 0.03, "hole_mass_mₑ": 3.9, "hole_masses_by_direction_mₑ": {"along a": 1.9, "along b": 6.5, "along c": 13}, "hole_density_of_states_mass_mₑ": 7.6, "effective_density_of_valence_states_at_300_K_per_cm3": 5.3e+20, "valence_top_at": "near k = (0.24, 0, 0)", "distance_to_the_next_valence_band_of_its_spin_eV": 0.15}, "structure": {"cell": {"a": 3.746, "b": 12.155, "c": 9.216}, "sites": [["Sc", "4a", 0, 0, 0], ["Pa", "4c", 0, 0.2473, 0.25], ["S", "4c", 0, 0.9159, 0.25], ["S", "8f", 0, 0.359, 0.5625]], "relaxed_in": "r²SCAN", "starting_structure": "a guess, made by putting other elements into another crystal's structure, and relaxing or resizing it with learned potentials"}, "ground_state": {"method": "r²SCAN", "program": "dft", "energy_above_hull_meV_per_atom": 0, "magnetic_order": "antiferromagnetic"}, "notes_on_the_results": {"notes": ["Spin–orbit coupling, which is left out, takes much of r²SCAN's gap, so the real masses may be far from these, and even several times lighter.", "The remaining notes are on the crystal's structure and ground state.", "The ground state's moments on protactinium are the spins alone, without the orbital moments that spin–orbit coupling brings. The real moments on protactinium, and their order, may be quite different, or they may vanish."], "on_the_method": {"known_error": "We have no test on magnets or on bands as narrow as its electrons' and holes', whose masses depend strongly on the functional, and whose real carriers often hop as small polarons."}}, "run_times": {"this_property": ["r²SCAN single point with band energies, 5 runs (10 atoms, 180 k-points, spin-polarised): from 32 s (bands at 66 k-points) to 49 s (bands at 266 k-points) on 16 vCPUs (Intel Xeon), summing to 3.5 min.", "BoltzTraP2, band interpolation and Boltzmann transport (10 atoms, 10 bands, 570 irreducible k-points): 8 s on 4 vCPUs (Intel Xeon).", "Together these used 56 vCPU-minutes."]}}